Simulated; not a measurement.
{"series": "O replaced by 2 F (9/4 for each (1×1) cell), on bare (001) faces of the class: oxide", "what_changes": "the material, and with it the slab's cell and thickness", "about": "These values are gathered from the members' own records, and the series may have further members that aren't given here. A pair of members is compared in the methods that have both. The methods disagree on it if two put it in opposite orders, each by more than any stated margin, and it's otherwise too close to tell if one is within that margin. Signs are counted likewise. A percentage is null where the mean size is within the margin. Agreement between methods doesn't show that they're right.", "quantities": [{"quantity": "the mean energy of O(surface) + 2 HF(g) → 2 F(surface) + H₂O(g), in eV", "methods_and_checks": ["r²SCAN+rVV10, on the lowest structures that a search on learned potentials and DFT's relaxations found. A mean or a change counts from the starting surface. RPBE, rev-vdW-DF2 and HSE06 are single points on the r²SCAN+rVV10 structures and lattice, and of those only rev-vdW-DF2 has dispersion. The cell keeps the untreated lattice, so a modified layer can be strained. Energies have no zero-point, thermal or spin–orbit terms, and none is a barrier. These values haven't been checked against measurements. The starting surface is a rearranged form, which a search with nothing added found below the surface as it was first made."], "members": [{"member": "a rearranged form of bare monoclinic HfO₂(001), at 8.5 per nm²", "note": "Back bonds broken in the cell, besides those of the atoms that were exchanged: 1. Added atoms that lie beneath a neighbour: 2.", "r²SCAN+rVV10": -2.17, "RPBE": -1.48, "rev-vdW-DF2": -1.87, "HSE06": -1.85}, {"member": "a rearranged form of bare monoclinic ZrO₂(001), at 8.4 per nm²", "note": "Back bonds broken in the cell, besides those of the atoms that were exchanged: 1. Added atoms that lie beneath a neighbour: 2.", "r²SCAN+rVV10": -2.13, "RPBE": -1.45, "rev-vdW-DF2": -1.85, "HSE06": -1.82}], "agreement": {"margin": 0.03, "all methods": {"on_each_member's_sign": {"agree": 2, "disagree": 0}, "on_each_pair's_order": {"agree": 0, "disagree": 0, "too_close_to_tell": 1}}, "RPBE against r²SCAN+rVV10": {"on_each_member's_sign": {"agree": 2, "disagree": 0}, "on_each_pair's_order": {"agree": 0, "disagree": 0, "too_close_to_tell": 1}, "mean_difference": 0.685, "mean_absolute_difference_as_percent_of_the_mean_size": 31.9, "mean_absolute_difference_in_changes_between_members_as_percent_of_their_mean_size": 25.0}, "rev-vdW-DF2 against r²SCAN+rVV10": {"on_each_member's_sign": {"agree": 2, "disagree": 0}, "on_each_pair's_order": {"agree": 0, "disagree": 0, "too_close_to_tell": 1}, "mean_difference": 0.29, "mean_absolute_difference_as_percent_of_the_mean_size": 13.5, "mean_absolute_difference_in_changes_between_members_as_percent_of_their_mean_size": 50.0}, "HSE06 against r²SCAN+rVV10": {"on_each_member's_sign": {"agree": 2, "disagree": 0}, "on_each_pair's_order": {"agree": 0, "disagree": 0, "too_close_to_tell": 1}, "mean_difference": 0.315, "mean_absolute_difference_as_percent_of_the_mean_size": 14.7, "mean_absolute_difference_in_changes_between_members_as_percent_of_their_mean_size": 25.0}}}, {"quantity": "the rise of the vacuum level over the slab's inside, in eV", "methods_and_checks": ["r²SCAN+rVV10, on the lowest structures that a search on learned potentials and DFT's relaxations found. A mean or a change counts from the starting surface. RPBE, rev-vdW-DF2 and HSE06 are single points on the r²SCAN+rVV10 structures and lattice, and of those only rev-vdW-DF2 has dispersion. The cell keeps the untreated lattice, so a modified layer can be strained. Energies have no zero-point, thermal or spin–orbit terms, and none is a barrier. These values haven't been checked against measurements. The starting surface is a rearranged form, which a search with nothing added found below the surface as it was first made. A rebuilt layer's shift of levels depends on the structure that its search ended in, which all the methods share. In 76 such layers a second search moved it by a mean 22% (0.24 eV) in r²SCAN+rVV10, and by up to 2 eV, with a change of sign. It moved 78 plain overlayers' shifts by a mean 4%, and seven of those by 0.05 to 0.5 eV."], "members": [{"member": "a rearranged form of bare monoclinic HfO₂(001), at 8.5 per nm²", "r²SCAN+rVV10": 1.28, "RPBE": 1.25, "rev-vdW-DF2": 1.21, "HSE06": 1.39}, {"member": "a rearranged form of bare monoclinic ZrO₂(001), at 8.4 per nm²", "r²SCAN+rVV10": 1.37, "RPBE": 1.34, "rev-vdW-DF2": 1.29, "HSE06": 1.46}], "agreement": {"margin": 0.03, "all methods": {"on_each_member's_sign": {"agree": 2, "disagree": 0}, "on_each_pair's_order": {"agree": 1, "disagree": 0}}, "RPBE against r²SCAN+rVV10": {"on_each_member's_sign": {"agree": 2, "disagree": 0}, "on_each_pair's_order": {"agree": 1, "disagree": 0}, "mean_difference": -0.03, "mean_absolute_difference_as_percent_of_the_mean_size": 2.3, "mean_absolute_difference_in_changes_between_members_as_percent_of_their_mean_size": 0.0}, "rev-vdW-DF2 against r²SCAN+rVV10": {"on_each_member's_sign": {"agree": 2, "disagree": 0}, "on_each_pair's_order": {"agree": 1, "disagree": 0}, "mean_difference": -0.075, "mean_absolute_difference_as_percent_of_the_mean_size": 5.7, "mean_absolute_difference_in_changes_between_members_as_percent_of_their_mean_size": 11.1}, "HSE06 against r²SCAN+rVV10": {"on_each_member's_sign": {"agree": 2, "disagree": 0}, "on_each_pair's_order": {"agree": 1, "disagree": 0}, "mean_difference": 0.1, "mean_absolute_difference_as_percent_of_the_mean_size": 7.5, "mean_absolute_difference_in_changes_between_members_as_percent_of_their_mean_size": 22.2}}}]}